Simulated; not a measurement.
{"material": "C2/m TaAs₂(10-1) on F-43m YNiSb(110)", "family": "metals on semiconductors and insulators", "design": {"substrate": "YNiSb", "film": "TaAs2", "fit": 1}, "method": "One abrupt interface between two stoichiometric slabs in vacuum, at 0 K, with the film strained to the substrate. Indices are on the axes of each space group's standard setting. Each crystal was relaxed beforehand in r²SCAN+rVV10 in VASP. The learned potential PET-MAD ranked its faces and endings, and with D3 chose the arrangement, and but for magnetic metals and some other magnets set the film's thinning and inner displacements and each slab's far face, which DFT holds as they are. r²SCAN+rVV10 in our DFT code (PAW, 480 eV, dipole correction) relaxed up to 6 Å on each side of the interface, and the same atoms of each slab alone, for up to three pairs of endings. The values are those of the pair with the highest work of separation less the cost of its two cuts, which is the potential's less what the bare slabs gain in DFT. Band edges are those of the unstrained bulk crystals in HSE06, plus any spin–orbit shift from r²SCAN in VASP, lined up by the atoms' potentials in each slab's middle, and followed to the interface along any field there.", "check_against_measurements": {"summary": "The barriers were compared with published measurements on 249 pairs, whatever face was measured and with a pair's two barriers related by its measured gap, and were 0.45 eV off for electrons and 0.53 for holes (root mean square), with the largest misses on wide gaps. Their differences between two substrates under one metal beat predicting none, though for electrons only narrowly without the gaps of over 5 eV, but those between two metals on one substrate didn't: they were 0.44 eV off against 0.38, though 70% of those measured at 0.2 eV or more had the right sign. The works were compared with those of 62 pairs, mostly from liquid drops on ceramics or glass and then raised by 28% (the median by which the solid metals' calculated surface energies exceed their liquids' measured surface tensions), and were 0.76 J/m² too high on average, most of all on nitrides, SiC and diamond, and their differences were worse than predicting none (1.04 against 0.54 J/m²). The dipole is unchecked. Where two metals' barriers were calculated to differ by 0.65 eV or more, the measured difference was typically a third of that, so a ranking of metals is the calculation's, and may not hold in real contacts. The 25 electron barriers that were calculated at 0.6 eV or less, with 1.5 eV or more for holes, were 0.5 eV too low on average. About a fifth of the library was added after this comparison: most of its magnets, ordered alloys and semimetals, every crystal of over 24 atoms, and those with Pr, Nd or a noble gas. Eleven electron barriers with those metals, seven of them Cr's, were then 0.77 eV off, or 0.43 without Cr on BN, which was 2.2 eV too low. Three more were stopped unfinished.", "properties": {"electron barrier": {"bar": "missed, with an error in a change of substrate of 0.63 eV, against a bar of 0.40 and 1.31 for predicting no change", "least_change_taken_as_resolved": "0.65 eV"}, "hole barrier": {"bar": "missed, with an error in a change of substrate of 0.80 eV, against a bar of 0.40 and 1.71 for predicting no change", "least_change_taken_as_resolved": "0.8 eV"}}, "failed": {"a barrier's change between two metals on one substrate": "an error of 0.44 eV, against a bar of 0.40 and 0.38 for predicting no change", "work of separation": "an error in a change of 1.04 J/m², against a bar of 0.45 and 0.54 for predicting no change"}}, "known_limit": "Against measurements of liquid metals on crystals with a gap, this method's works of separation did worse than predicting no change. They are those of ideal, clean faces, and can be many times the measured ones, above all on diamond, SiC and nitrides. Our DFT code often warns that a k-mesh, which is shifted off Γ, lacks the crystal's symmetry. For 107 bulk crystals with that warning, the HSE06 gaps were within 0.1 eV of VASP's. Its effect on the slabs is untested.", "warnings": ["Nothing tests how far the two crystals would react in time, or whether this interface could be grown. Other faces, endings or oxygen contents can give very different values."], "caution": "Some of these results are doubtful; see the notes after them.", "substrate": {"formula": "YNiSb", "space_group": "F-43m", "lattice_lengths_A": [6.312, 6.312, 6.312], "face": "(110)", "cells_in_the_ending": 1, "outer_planes_before_relaxing": "YNiSb, YNiSb at 2.2 Å", "on_the_relaxed_bare_face": "each element's outermost atom lies at a depth of 0.0 Å for Sb, 0.1 Å for Y and 0.3 Å for Ni", "hse06_gap_eV": 0.4, "r2scan_rvv10_gap_without_spin_orbit_coupling_eV": 0.4, "spin_orbit_coupling_included": true, "bare_ionisation_energy_eV": 3.8, "bare_electron_affinity_eV": 3.4}, "film": {"formula": "TaAs2", "space_group": "C2/m", "lattice_lengths_A": [9.348, 3.406, 7.78], "face": "(10-1)", "cells_in_the_ending": 1, "outer_planes_before_relaxing": "As, As at 0.6 Å, Ta at 1.2 Å, Ta at 1.7 Å", "on_the_relaxed_bare_face": "each element's outermost atom lies at a depth of 0.0 Å for As and 1.2 Å for Ta", "note": "The lattice lengths are the unstrained crystal's, and the bare levels the strained film's.", "bare_work_function_eV": 4.98}, "fit": "4 cells of TaAs₂(10-1) on 4 of YNiSb(110), with [1-11] along [1-10], in 112.7 Å² and 216 atoms; the film is strained by −0.2% and −4.7% in the plane and +1.6% along its normal", "values": {"electron_barrier_eV": 0.23, "hole_barrier_eV": 0.17, "work_of_separation_J_per_m2": 1.42, "shortest_distance_across_A": 2.25, "interface_dipole_eV": 1.35}, "standard_errors": {}, "definitions": {"electron_barrier_eV": "The substrate's conduction edge less the Fermi level.", "hole_barrier_eV": "The Fermi level less the substrate's valence edge.", "work_of_separation_J_per_m2": "The energy to part the interface into two relaxed slabs, with the film still strained.", "shortest_distance_across_A": "The shortest distance between an atom of the substrate and one of the film.", "interface_dipole_eV": "How far joining raises the film's levels against the substrate's, from where a common vacuum level puts them."}, "search": ["the learned potential PET-MAD, with D3's dispersion, relaxed 32 placings, and has a work of separation of 1.80 J/m² for this one", "YNiSb ends, before relaxing and in one cell of its face, in YNiSb, YNiSb at 2.2 Å", "TaAs₂ ends, before relaxing and in one cell of its face, in As, As at 0.6 Å, Ta at 1.2 Å, Ta at 1.7 Å"], "other_endings": [], "bonding": "shortest distance across 2.25 Å (As–Ni, the film's atom first); contacts within 1.17 times their covalent radii and 0.7 Å of both atoms' shortest: As–Ni 4.4 per nm² at 2.25–2.49 Å, As–Y 4.4 per nm² at 2.74–3.15 Å, As–Sb 1.8 per nm² at 2.77–2.88 Å, Ta–Ni 0.9 per nm² at 2.93 Å, Ta–Sb 0.9 per nm² at 3.41 Å", "structure": {"cell_A": [[-8.927, 0.0, 0.0], [-4.463, -12.624, 0.0], [0.0, 0.0, 50.4]], "symbols": "Y Ni Sb Y Ni Sb Y Ni Sb Y Ni Sb Y Ni Sb Y Ni Sb Y Ni Sb Y Ni Sb Y Ni Sb Y Ni Sb Y Ni Sb Y Ni Sb Y Ni Sb Y Ni Sb Y Ni Sb Y Ni Sb Y Ni Sb Y Ni Sb Y Ni Sb Y Ni Sb Y Ni Sb Y Ni Sb Y Ni Sb Y Ni Sb Y Ni Sb Y Ni Sb Y Ni Sb Y Ni Sb Y Ni Sb Y Ni Sb Y Ni Sb Y Ni Sb Y Ni Sb Y Ni Sb Y Ni Sb Y Ni Sb Y Ni Sb Y Ni Sb Y Ni Sb Y Ni Sb As As Ta Ta As As As As Ta Ta As As As As Ta Ta As As As As Ta Ta As As As As Ta Ta As As As As Ta Ta As As As As Ta Ta As As As As Ta Ta As As As As Ta Ta As As As As Ta Ta As As As As Ta Ta As As As As Ta Ta As As As As Ta Ta As As As As Ta Ta As As As As Ta Ta As As As As Ta Ta As As", "substrate_atoms": 120, "positions_from_the_learned_potential_A": [[-6.7, -3.11, 7.16], [-8.93, -4.8, 7.35], [-6.69, -6.25, 7.1], [-8.93, -6.32, 9.41], [-6.7, -1.6, 9.4], [-8.93, -3.14, 9.39], [-6.69, -3.16, 11.63], [-8.93, -4.73, 11.63], [-6.69, -6.31, 11.63], [-8.93, -6.31, 13.87], [-6.69, -1.58, 13.87], [-8.93, -3.16, 13.87], [-6.69, -3.16, 16.1], [-8.93, -4.73, 16.1], [-6.69, -6.31, 16.1], [-8.93, -6.31, 18.33], [-6.69, -1.58, 18.33], [-8.93, -3.16, 18.33], [-6.69, -3.16, 20.56], [-8.93, -4.73, 20.56], [-6.69, -6.31, 20.56], [-8.91, -6.31, 22.79], [-6.68, -1.58, 22.79], [-8.9, -3.17, 22.82], [-6.7, -3.03, 25.15], [-8.9, -4.74, 25.05], [-6.74, -6.26, 25.12], [-9.3, -6.43, 27.35], [-6.75, -2.06, 28.16], [-8.96, -3.3, 27.26], [-2.23, -3.11, 7.16], [-4.47, -4.8, 7.35], [-2.23, -6.25, 7.1], [-4.46, -6.32, 9.41], [-2.23, -1.6, 9.4], [-4.47, -3.14, 9.39], [-2.23, -3.16, 11.63], [-4.46, -4.73, 11.63], [-11.16, -6.31, 11.63], [-4.46, -6.31, 13.87], [-2.23, -1.58, 13.87], [-4.46, -3.16, 13.87], [-2.23, -3.16, 16.1], [-4.46, -4.73, 16.1], [-11.16, -6.31, 16.1], [-4.46, -6.31, 18.33], [-2.23, -1.58, 18.33], [-4.46, -3.16, 18.33], [-2.23, -3.16, 20.56], [-4.46, -4.73, 20.56], [-11.16, -6.31, 20.56], [-4.51, -6.31, 22.79], [-2.22, -1.59, 22.78], [-4.5, -3.16, 22.8], [-2.26, -3.16, 24.99], [-4.55, -4.71, 25.05], [-2.27, -6.23, 24.91], [-4.33, -6.39, 27.28], [-2.2, -1.63, 27.13], [-4.46, -3.16, 27.29], [-6.7, -9.42, 7.16], [-8.93, -11.11, 7.35], [-6.69, -12.56, 7.1], [-4.46, -0.01, 9.41], [-6.7, -7.91, 9.4], [-8.93, -9.46, 9.39], [-6.69, -9.47, 11.63], [-8.93, -11.05, 11.63], [-2.23, 0.0, 11.63], [-4.46, 0.0, 13.87], [-6.69, -7.89, 13.87], [-8.93, -9.47, 13.87], [-6.69, -9.47, 16.1], [-8.93, -11.05, 16.1], [-2.23, 0.0, 16.1], [-4.46, 0.0, 18.33], [-6.69, -7.89, 18.33], [-8.93, -9.47, 18.33], [-6.69, -9.47, 20.56], [-8.93, -11.05, 20.56], [-2.23, 0.0, 20.56], [-4.43, -0.01, 22.78], [-6.7, -7.88, 22.76], [-8.94, -9.47, 22.78], [-6.7, -9.46, 24.93], [-8.9, -11.08, 25.03], [-2.18, -0.01, 25.06], [-4.48, -0.08, 27.3], [-6.75, -8.0, 27.03], [-8.82, -9.53, 27.22], [-11.16, -9.42, 7.16], [-4.47, -11.11, 7.35], [-11.16, -12.56, 7.1], [-8.93, -0.01, 9.41], [-11.16, -7.91, 9.4], [-4.47, -9.46, 9.39], [-11.16, -9.47, 11.63], [-4.46, -11.05, 11.63], [-6.69, 0.0, 11.63], [0.0, 0.0, 13.87], [-11.16, -7.89, 13.87], [-4.46, -9.47, 13.87], [-11.16, -9.47, 16.1], [-4.46, -11.05, 16.1], [-6.69, 0.0, 16.1], [0.0, 0.0, 18.33], [-11.16, -7.89, 18.33], [-4.46, -9.47, 18.33], [-11.16, -9.47, 20.56], [-4.46, -11.05, 20.56], [-6.69, 0.0, 20.56], [-8.93, -0.02, 22.75], [-11.17, -7.88, 22.76], [-4.44, -9.48, 22.78], [-11.1, -9.36, 25.1], [-4.43, -11.07, 24.95], [-11.13, -12.52, 24.92], [-8.71, -0.11, 27.26], [-11.16, -8.92, 28.16], [-4.5, -9.51, 26.98], [-2.6, -7.09, 43.3], [-7.09, -8.95, 42.85], [-5.9, -11.17, 42.08], [-11.07, -9.08, 41.51], [-8.63, -8.21, 41.14], [-4.26, -10.03, 40.31], [-6.94, -10.72, 39.68], [-10.34, -9.41, 39.0], [-7.98, -8.51, 38.48], [-1.96, -0.11, 37.89], [-11.88, -8.69, 37.33], [-7.45, -10.52, 36.68], [-9.03, -8.07, 35.99], [-4.61, -9.9, 35.33], [-11.17, -9.01, 34.78], [-8.53, -10.08, 34.21], [-6.17, -9.17, 33.71], [-9.51, -7.87, 32.98], [-3.28, -8.56, 32.37], [-7.82, -10.41, 31.62], [-5.43, -9.52, 31.26], [-11.79, -10.62, 30.54], [-9.51, -9.67, 29.91], [-5.23, -11.38, 29.45], [-1.48, -3.93, 43.3], [-5.97, -5.8, 42.85], [-4.78, -8.02, 42.08], [-9.96, -5.92, 41.51], [-7.51, -5.05, 41.14], [-3.15, -6.87, 40.31], [-5.83, -7.56, 39.68], [-9.22, -6.25, 39.0], [-6.86, -5.35, 38.48], [-5.31, -9.58, 37.89], [-10.76, -5.53, 37.33], [-6.33, -7.36, 36.68], [-7.92, -4.92, 35.99], [-3.49, -6.74, 35.33], [-10.06, -5.86, 34.78], [-7.4, -6.9, 34.19], [-5.03, -6.01, 33.68], [-8.42, -4.7, 32.97], [-2.13, -5.38, 32.33], [-6.68, -7.21, 31.59], [-4.25, -6.32, 31.2], [-10.57, -7.43, 30.57], [-8.22, -6.5, 29.88], [-3.99, -8.27, 29.51], [-0.36, -0.78, 43.3], [-4.86, -2.64, 42.85], [-3.67, -4.86, 42.08], [-8.84, -2.76, 41.51], [-6.39, -1.9, 41.14], [-2.03, -3.72, 40.31], [-4.71, -4.4, 39.68], [-8.1, -3.09, 39.0], [-5.74, -2.2, 38.48], [-4.19, -6.42, 37.89], [-9.64, -2.37, 37.33], [-5.22, -4.2, 36.68], [-6.8, -1.76, 35.99], [-2.38, -3.59, 35.33], [-8.94, -2.7, 34.78], [-6.28, -3.76, 34.2], [-3.92, -2.86, 33.66], [-7.31, -1.56, 32.98], [-1.07, -2.26, 32.36], [-5.55, -4.07, 31.61], [-3.16, -3.2, 31.16], [-9.46, -4.23, 30.45], [-7.15, -3.31, 30.01], [-2.71, -5.23, 29.3], [-3.71, -10.24, 43.3], [-8.2, -12.11, 42.85], [-2.55, -1.7, 42.08], [-12.19, -12.23, 41.51], [-9.74, -11.36, 41.14], [-0.91, -0.56, 40.31], [-3.6, -1.25, 39.68], [-11.45, -12.56, 39.0], [-9.09, -11.67, 38.48], [-3.07, -3.26, 37.89], [-12.99, -11.84, 37.33], [-4.1, -1.05, 36.68], [-10.15, -11.23, 35.99], [-1.26, -0.43, 35.33], [-12.29, -12.17, 34.78], [-5.18, -0.62, 34.17], [-7.29, -12.33, 33.71], [-10.66, -11.04, 32.96], [-4.43, -11.74, 32.39], [-4.53, -0.97, 31.49], [-2.13, -0.05, 31.26], [-8.4, -1.06, 30.57], [-6.15, -0.23, 29.59], [-1.71, -1.87, 29.38]], "relaxed_positions_A": [[-6.7, -3.11, 7.16], [-8.93, -4.8, 7.35], [-6.69, -6.25, 7.1], [-8.93, -6.32, 9.41], [-6.7, -1.6, 9.4], [-8.93, -3.14, 9.39], [-6.69, -3.16, 11.63], [-8.93, -4.73, 11.63], [-6.69, -6.31, 11.63], [-8.93, -6.31, 13.87], [-6.69, -1.58, 13.87], [-8.93, -3.16, 13.87], [-6.69, -3.16, 16.1], [-8.93, -4.73, 16.1], [-6.69, -6.31, 16.1], [-8.93, -6.31, 18.33], [-6.69, -1.58, 18.33], [-8.93, -3.16, 18.33], [-6.69, -3.16, 20.56], [-8.93, -4.73, 20.56], [-6.69, -6.31, 20.56], [-8.91, -6.3, 22.8], [-6.68, -1.58, 22.78], [-8.9, -3.15, 22.83], [-6.69, -3.02, 25.17], [-8.92, -4.73, 25.07], [-6.76, -6.25, 25.13], [-9.35, -6.41, 27.35], [-6.76, -2.06, 28.18], [-8.95, -3.32, 27.26], [-2.23, -3.11, 7.16], [-4.47, -4.8, 7.35], [-2.23, -6.25, 7.1], [-4.46, -6.32, 9.41], [-2.23, -1.6, 9.4], [-4.47, -3.14, 9.39], [-2.23, -3.16, 11.63], [-4.46, -4.73, 11.63], [-11.16, -6.31, 11.63], [-4.46, -6.31, 13.87], [-2.23, -1.58, 13.87], [-4.46, -3.16, 13.87], [-2.23, -3.16, 16.1], [-4.46, -4.73, 16.1], [-11.16, -6.31, 16.1], [-4.46, -6.31, 18.33], [-2.23, -1.58, 18.33], [-4.46, -3.16, 18.33], [-2.23, -3.16, 20.56], [-4.46, -4.73, 20.56], [-11.16, -6.31, 20.56], [-4.52, -6.3, 22.8], [-2.23, -1.58, 22.79], [-4.5, -3.15, 22.81], [-2.27, -3.14, 25.0], [-4.54, -4.7, 25.05], [-2.28, -6.23, 24.91], [-4.37, -6.36, 27.26], [-2.16, -1.64, 27.19], [-4.45, -3.16, 27.33], [-6.7, -9.42, 7.16], [-8.93, -11.11, 7.35], [-6.69, -12.56, 7.1], [-4.46, -0.01, 9.41], [-6.7, -7.91, 9.4], [-8.93, -9.46, 9.39], [-6.69, -9.47, 11.63], [-8.93, -11.05, 11.63], [-2.23, 0.0, 11.63], [-4.46, 0.0, 13.87], [-6.69, -7.89, 13.87], [-8.93, -9.47, 13.87], [-6.69, -9.47, 16.1], [-8.93, -11.05, 16.1], [-2.23, 0.0, 16.1], [-4.46, 0.0, 18.33], [-6.69, -7.89, 18.33], [-8.93, -9.47, 18.33], [-6.69, -9.47, 20.56], [-8.93, -11.05, 20.56], [-2.23, 0.0, 20.56], [-4.43, 0.0, 22.79], [-6.71, -7.88, 22.76], [-8.95, -9.45, 22.78], [-6.71, -9.44, 24.93], [-8.9, -11.05, 25.03], [-2.19, 0.01, 25.07], [-4.51, -0.11, 27.27], [-6.79, -7.96, 27.09], [-8.84, -9.49, 27.19], [-11.16, -9.42, 7.16], [-4.47, -11.11, 7.35], [-11.16, -12.56, 7.1], [-8.93, -0.01, 9.41], [-11.16, -7.91, 9.4], [-4.47, -9.46, 9.39], [-11.16, -9.47, 11.63], [-4.46, -11.05, 11.63], [-6.69, 0.0, 11.63], [0.0, 0.0, 13.87], [-11.16, -7.89, 13.87], [-4.46, -9.47, 13.87], [-11.16, -9.47, 16.1], [-4.46, -11.05, 16.1], [-6.69, 0.0, 16.1], [0.0, 0.0, 18.33], [-11.16, -7.89, 18.33], [-4.46, -9.47, 18.33], [-11.16, -9.47, 20.56], [-4.46, -11.05, 20.56], [-6.69, 0.0, 20.56], [-8.94, -0.01, 22.77], [-11.18, -7.88, 22.76], [-4.45, -9.46, 22.78], [-11.14, -9.36, 25.09], [-4.47, -11.05, 24.95], [-11.13, -12.49, 24.9], [-8.69, -0.14, 27.24], [-11.18, -8.95, 28.18], [-4.54, -9.49, 27.0], [-2.57, -7.13, 43.33], [-7.06, -8.99, 42.88], [-5.87, -11.21, 42.11], [-11.04, -9.12, 41.54], [-8.6, -8.25, 41.17], [-4.23, -10.07, 40.34], [-6.91, -10.76, 39.71], [-10.3, -9.44, 39.03], [-7.95, -8.55, 38.51], [-1.93, -0.15, 37.92], [-11.85, -8.72, 37.36], [-7.42, -10.56, 36.71], [-9.0, -8.11, 36.02], [-4.58, -9.94, 35.36], [-11.14, -9.05, 34.81], [-8.47, -10.11, 34.24], [-6.14, -9.21, 33.74], [-9.48, -7.9, 33.05], [-3.28, -8.59, 32.39], [-7.82, -10.43, 31.62], [-5.42, -9.56, 31.26], [-11.75, -10.59, 30.6], [-9.49, -9.69, 29.87], [-5.14, -11.46, 29.47], [-1.45, -3.97, 43.33], [-5.94, -5.84, 42.88], [-4.75, -8.06, 42.11], [-9.93, -5.96, 41.54], [-7.48, -5.09, 41.17], [-3.12, -6.91, 40.34], [-5.8, -7.6, 39.71], [-9.19, -6.29, 39.03], [-6.83, -5.39, 38.51], [-5.28, -9.62, 37.92], [-10.73, -5.57, 37.36], [-6.3, -7.4, 36.71], [-7.88, -4.96, 36.02], [-3.46, -6.78, 35.36], [-10.03, -5.9, 34.81], [-7.35, -6.94, 34.23], [-4.99, -6.04, 33.71], [-8.38, -4.73, 33.03], [-2.13, -5.4, 32.35], [-6.66, -7.25, 31.63], [-4.24, -6.36, 31.22], [-10.53, -7.46, 30.62], [-8.18, -6.54, 29.88], [-3.93, -8.28, 29.54], [-0.33, -0.81, 43.33], [-4.83, -2.68, 42.88], [-3.64, -4.9, 42.11], [-8.81, -2.8, 41.54], [-6.36, -1.93, 41.17], [-2.0, -3.76, 40.34], [-4.68, -4.44, 39.71], [-8.07, -3.13, 39.03], [-5.71, -2.24, 38.51], [-4.16, -6.46, 37.92], [-9.61, -2.41, 37.36], [-5.19, -4.24, 36.71], [-6.77, -1.8, 36.02], [-2.34, -3.62, 35.36], [-8.91, -2.74, 34.81], [-6.23, -3.8, 34.23], [-3.89, -2.89, 33.67], [-7.27, -1.59, 33.04], [-1.07, -2.29, 32.36], [-5.55, -4.11, 31.63], [-3.18, -3.22, 31.14], [-9.44, -4.26, 30.5], [-7.13, -3.35, 30.0], [-2.64, -5.32, 29.3], [-3.68, -10.28, 43.33], [-8.17, -12.15, 42.88], [-2.52, -1.74, 42.11], [-12.16, -12.27, 41.54], [-9.71, -11.4, 41.17], [-0.88, -0.6, 40.34], [-3.57, -1.29, 39.71], [-11.42, -12.6, 39.03], [-9.06, -11.71, 38.51], [-3.04, -3.3, 37.92], [-12.96, -11.88, 37.36], [-4.07, -1.09, 36.71], [-10.12, -11.27, 36.02], [-1.23, -0.47, 35.36], [-12.26, -12.21, 34.81], [-5.13, -0.65, 34.21], [-7.25, -12.36, 33.73], [-10.62, -11.06, 33.02], [-4.43, -11.76, 32.4], [-4.54, -1.0, 31.49], [-2.14, -0.08, 31.26], [-8.35, -1.11, 30.62], [-6.17, -0.18, 29.54], [-1.63, -1.92, 29.42]], "largest_force_eV_per_A": 0.032}, "notes_on_the_results": {"warnings": ["TaAs₂ has few states at its Fermi level, which its faces, strain or doping can therefore move, and it's calculated without spin–orbit coupling.", "The joined cell has rearranged, moving an atom of Ni in YNiSb by 1.4 Å, and another search could end elsewhere."]}, "run_times": ["structure search with the learned potential PET-MAD and D3 (216 atoms): 356 s on 16 vCPUs (AMD EPYC).", "r²SCAN+rVV10 potentials and edges of a bulk crystal in our DFT code (3 atoms): 7 s on 16 vCPUs (Intel Xeon).", "HSE06 band edges of a bulk crystal in our DFT code (3 atoms): 7 s on 16 vCPUs (AMD EPYC).", "r²SCAN+rVV10 relaxation of a slab in our DFT code, 3 runs (96 to 216 atoms): 241 to 1,347 s each on 16 vCPUs (Intel Xeon).", "r²SCAN+rVV10 single point of a slab in our DFT code (216 atoms): 546 s on 60 vCPUs (AMD EPYC).", "r²SCAN+rVV10 single point of a slab in our DFT code, 2 runs (96 to 120 atoms): 295 to 310 s each on 16 vCPUs (Intel Xeon)."]}